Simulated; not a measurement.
{"title": "F dissolved in V₂N, between its sites and at its vacancies", "series": ["F in conducting nitrides, at vacancies", "F in conducting nitrides, between the sites", "Light impurities in V₂N, at N vacancies", "Light impurities in V₂N, at V vacancies", "Light impurities in V₂N, between the sites"], "method": "Plane-wave PAW DFT in VASP 6.6.1, in a neutral periodic cell of the ideal crystal, of fixed size, with no spin–orbit coupling. The supercells have no spin, though PBEsol tested the guest's main structures for a moment. The learned potentials PET-MAD-S 1.6 and PET-OMAD-S 1.0 proposed structures and shaped the optimiser's steps, and give none of the values. r²SCAN relaxed them with quicker settings: a coarse 2×2×2 k-mesh, a smearing of 0.2 eV, a cutoff of 400 eV, and softer PAW datasets, some with fewer semicore shells. Those also gave the guest's force constants, by central differences with the host held still. Its final energies are single points at 500 eV, with the recommended or harder datasets, on a 6×6×6 mesh in the coarse mesh's density (Harris's energy), extrapolated from a smearing of 0.1 eV to none. For those each structure was given any symmetry that it had within 0.1 Å, and stretched to those datasets' lattice, which was relaxed at 800 eV. r²SCAN+rVV10, PBEsol and RPBE gave single points at those structures on the coarse mesh, stretched to each one's own lattice (for r²SCAN+rVV10 only to first order, by the pressure), and take r²SCAN's correction for the mesh and its force constants. Each relaxed its own gases and elements.", "search": "Each potential relaxed the guest from starts all over the crystal and within 2.8 Å of each vacancy, and shook the lowest forms. Forms with a neighbour of another element in the vacancy, and the guest at that neighbour's site, were also sought. r²SCAN screened the unlike low ones by single points, and relaxed the likeliest. A lower form can be missed, and the guest meets no other defect or guest. Twenty random cases were searched again, harder and from another seed but with the same potentials. They gave no lower interstitial, and one trap that was 0.04 eV lower. ", "definitions": "A solution energy is that of putting one guest atom in the crystal, in the lowest form found, and is positive where that costs energy. It's static unless it has the zero-point energies, of the guest and the gas alone. At a vacancy the guest may take the empty site or lie beside it, and the removed atom joins its own pure element (N₂ gas; body-centred cubic V), so those energies are lower in a crystal that is poor in that element, and the sites are not for one equilibrium. A binding energy is that gained when an interstitial guest meets a vacancy that is already there. A solubility is the guests per host atom in equilibrium with 1 bar of each named gas, for an ideal gas and guests that don't meet. Above about −2 it only says how far the guest's activity must fall for the solution to be dilute, and any compound that the guest forms with the host would cap it. Values at a temperature count the guest's own harmonic vibrations and its equivalent places, but not the host's vibrations, expansion, melting or changes of phase, which can be worth a decade or two. A relaxation volume is the defect's swelling of the crystal at a fixed shape: the rise in the cell's pressure times its volume, over the bulk modulus for an even scaling of the perfect crystal. A free crystal's can differ much where the crystal is anisotropic or its atoms shift under pressure, and a small one even in sign. The strain energy is roughly what the even swelling would release, and hasn't been taken off.", "known_errors": "We found no sound measurement for this sort of guest and host, so these values are unchecked. In tests, a still finer mesh moved solution and binding energies by up to 0.07 eV (6%) in eight cases, harder datasets at 600 eV by up to 0.04 eV (1%) in six, and a self-consistent density moved five solution energies by up to 0.03 eV (1%). Seventeen metals' vacancies were within 3% of a second program's. The fine mesh's own correction can be 0.6 eV (20 to 60%), so the other methods, which borrow it, aren't wholly independent. The cell's size wasn't tested. Relaxation volumes come from the coarse mesh, and were up to 12% off for five interstitials, and probably about 20% for copper's vacancy, though one doubtful test gave 50%.", "host": {"name": "V₂N", "structure": "ε-Fe₂N type, a hexagonal metal with half its octahedral holes filled", "space_group": "P-31m (162)", "r²SCAN lattice constants, Å": [4.882, 4.882, 4.52], "r²SCAN bulk modulus, under a uniform stretch with no relaxation, GPa": 287, "supercell": "108 sites, about 11 Å or more from their images", "formation energy, eV per atom": {"r²SCAN": -1.08, "r²SCAN+rVV10": -1.13, "PBEsol": -1.12, "RPBE": -0.84}, "r²SCAN mean Bader charges, e": {"V": 0.87, "N": -1.75}}, "forms": {"as an interstitial": {"solution energy, eV": {"from F₂ gas": {"static": {"r²SCAN": -0.7, "r²SCAN+rVV10": -0.81, "PBEsol": -0.07, "RPBE": 0.13}, "with zero-point energies": {"r²SCAN": -0.68, "r²SCAN+rVV10": -0.79, "PBEsol": -0.05, "RPBE": 0.15}}, "from HF, leaving H₂": {"static": {"r²SCAN": 2.12, "r²SCAN+rVV10": 2.01, "PBEsol": 2.73, "RPBE": 2.82}, "with zero-point energies": {"r²SCAN": 2.06, "r²SCAN+rVV10": 1.95, "PBEsol": 2.67, "RPBE": 2.77}}}, "agreement": "r²SCAN, r²SCAN+rVV10, PBEsol and RPBE put the static solution energy from F₂ gas from -0.81 to 0.13 eV, a spread of 134% of r²SCAN's value, and differ on its sign.", "log₁₀ of the solubility in this form": {"under F₂": {"100 °C": {"r²SCAN": 4.2, "r²SCAN+rVV10": 5.6, "PBEsol": -4.4, "RPBE": -7.1}, "400 °C": {"r²SCAN": 0.1, "r²SCAN+rVV10": 0.9, "PBEsol": -4.7, "RPBE": -6.2}, "800 °C": {"r²SCAN": -1.7, "r²SCAN+rVV10": -1.2, "PBEsol": -4.7, "RPBE": -5.7}}, "under HF and H₂": {"100 °C": {"r²SCAN": -33.2, "r²SCAN+rVV10": -31.8, "PBEsol": -41.5, "RPBE": -42.8}, "400 °C": {"r²SCAN": -20.8, "r²SCAN+rVV10": -20.0, "PBEsol": -25.4, "RPBE": -26.1}, "800 °C": {"r²SCAN": -14.9, "r²SCAN+rVV10": -14.4, "PBEsol": -17.8, "RPBE": -18.3}}}, "r²SCAN's lowest form": {"form": "The guest lies 2.01 Å from the nearest site, which is one of V.", "guest's nearest atoms' distances, Å": {"V": [2.19, 2.19, 2.19, 2.19, 2.19, 2.2], "N": [2.36, 2.36, 2.79, 2.79, 2.79, 2.79, 2.79, 2.79]}, "guest's Bader charge, e": -0.86, "guest's Bader volume, Å³": 8.3, "quanta of the guest's vibrations, meV": [27, 27, 52], "relaxation volume, Å³": 5.5, "strain energy of the fixed cell, eV": 0.02, "atoms around the guest (x y z from it, Å)": "V 0.88 -1.52 1.32; V 0.88 1.52 1.32; V 1.76 0.00 -1.32; V -1.76 0.00 1.32; V -0.88 -1.52 -1.32; V -0.88 1.52 -1.32; N 0.00 0.00 -2.36; N 0.00 0.00 2.36; N -2.41 -1.39 0.00; N -2.41 1.39 0.00; N 2.41 1.39 0.00; N 2.41 -1.39 0.00; N 0.00 2.79 0.00; N 0.00 -2.79 0.00; V -3.25 0.00 -1.12; V 3.25 0.00 1.12; V 1.63 2.82 -1.12; V 1.63 -2.82 -1.12; V -1.63 -2.82 1.12; V -1.63 2.82 1.12"}}, "at the N vacancy": {"site": "N has 2 kinds of site, and its lowest vacancy found is on the Wyckoff site 2d with or without the guest.", "lone vacancy's formation energy, eV": {"r²SCAN": 3.64, "r²SCAN+rVV10": 3.81, "PBEsol": 3.77, "RPBE": 2.86}, "solution energy, with the making of the vacancy, eV": {"from F₂ gas": {"static": {"r²SCAN": 1.91, "r²SCAN+rVV10": 1.99, "PBEsol": 2.32, "RPBE": 1.85}, "with zero-point energies": {"r²SCAN": 1.94, "r²SCAN+rVV10": 2.02, "PBEsol": 2.35, "RPBE": 1.88}}, "from HF, leaving H₂": {"static": {"r²SCAN": 4.74, "r²SCAN+rVV10": 4.81, "PBEsol": 5.12, "RPBE": 4.55}, "with zero-point energies": {"r²SCAN": 4.68, "r²SCAN+rVV10": 4.76, "PBEsol": 5.07, "RPBE": 4.5}}}, "binding energy, eV": {"static": {"r²SCAN": 1.03, "r²SCAN+rVV10": 1.01, "PBEsol": 1.39, "RPBE": 1.13}, "with zero-point energies": {"r²SCAN": 1.02, "r²SCAN+rVV10": 1.01, "PBEsol": 1.38, "RPBE": 1.12}}, "agreement": "r²SCAN, r²SCAN+rVV10, PBEsol and RPBE put the static binding energy from 1.01 to 1.39 eV, a spread of 37% of r²SCAN's value.", "log₁₀ of the vacancies per host atom that would trap half of the guests": {"100 °C": {"r²SCAN": -14.6, "r²SCAN+rVV10": -14.4, "PBEsol": -19.4, "RPBE": -16.0}, "400 °C": {"r²SCAN": -8.4, "r²SCAN+rVV10": -8.3, "PBEsol": -11.1, "RPBE": -9.2}, "800 °C": {"r²SCAN": -5.5, "r²SCAN+rVV10": -5.5, "PBEsol": -7.2, "RPBE": -6.0}}, "in r²SCAN": {"form": "The guest is on a site of N, 0.0 Å from its centre.", "guest's nearest atoms' distances, Å": {"V": [2.11, 2.11, 2.11, 2.11, 2.11, 2.11]}, "guest's Bader charge, e": -0.88, "guest's Bader volume, Å³": 8.1, "quanta of the guest's vibrations, meV": [40, 40, 41], "relaxation volume, Å³": 4.1, "strain energy of the fixed cell, eV": 0.01, "atoms around the guest (x y z from it, Å)": "V -1.73 0.00 1.21; V -0.87 1.50 -1.21; V -0.87 -1.50 -1.21; V 0.87 -1.50 1.21; V 0.87 1.50 1.21; V 1.73 0.00 -1.21; N 0.00 2.80 0.00; N -2.43 -1.40 0.00; N 2.43 -1.40 0.00; V -1.62 2.84 1.16; V -1.65 -2.82 1.16; V -3.27 -0.02 -1.16; V 3.27 -0.02 1.16; V 1.65 -2.82 -1.16; V 1.62 2.84 -1.16"}}, "at the V vacancy": {"lone vacancy's formation energy, eV": {"r²SCAN": 2.73, "r²SCAN+rVV10": 2.87, "PBEsol": 2.99, "RPBE": 2.48}, "solution energy, with the making of the vacancy, eV": {"from F₂ gas": {"static": {"r²SCAN": 0.1, "r²SCAN+rVV10": 0.13, "PBEsol": 0.77, "RPBE": 0.59}, "with zero-point energies": {"r²SCAN": 0.13, "r²SCAN+rVV10": 0.16, "PBEsol": 0.79, "RPBE": 0.62}}, "from HF, leaving H₂": {"static": {"r²SCAN": 2.93, "r²SCAN+rVV10": 2.95, "PBEsol": 3.57, "RPBE": 3.29}, "with zero-point energies": {"r²SCAN": 2.87, "r²SCAN+rVV10": 2.89, "PBEsol": 3.51, "RPBE": 3.24}}}, "binding energy, eV": {"static": {"r²SCAN": 1.92, "r²SCAN+rVV10": 1.94, "PBEsol": 2.15, "RPBE": 2.01}, "with zero-point energies": {"r²SCAN": 1.91, "r²SCAN+rVV10": 1.93, "PBEsol": 2.15, "RPBE": 2.01}}, "agreement": "r²SCAN, r²SCAN+rVV10, PBEsol and RPBE put the static binding energy from 1.92 to 2.15 eV, a spread of 12% of r²SCAN's value.", "log₁₀ of the vacancies per host atom that would trap half of the guests": {"100 °C": {"r²SCAN": -26.7, "r²SCAN+rVV10": -27.0, "PBEsol": -29.9, "RPBE": -28.0}, "400 °C": {"r²SCAN": -15.2, "r²SCAN+rVV10": -15.3, "PBEsol": -16.9, "RPBE": -15.9}, "800 °C": {"r²SCAN": -9.8, "r²SCAN+rVV10": -9.9, "PBEsol": -10.9, "RPBE": -10.2}}, "in r²SCAN": {"form": "The guest lies 1.23 Å from the nearest site, which is one of V. Site with no atom of its own within 0.7 Å: V (1.2 Å from the guest).", "guest's nearest atoms' distances, Å": {"V": [1.98, 2.16, 2.16], "N": [2.29]}, "guest's Bader charge, e": -0.78, "guest's Bader volume, Å³": 9.4, "quanta of the guest's vibrations, meV": [28, 33, 58], "relaxation volume, Å³": 1.2, "strain energy of the fixed cell, eV": 0.0, "atoms around the guest (x y z from it, Å)": "V 0.73 -1.26 1.34; V 0.54 1.83 1.02; V -1.86 0.44 1.02; N -1.15 1.99 0.00; N 1.38 0.44 2.22; N -1.07 -0.98 2.22; V -0.31 -2.40 -1.15; V 2.23 -0.93 -1.15; N 1.41 0.44 -2.27; N -1.08 -1.00 -2.27; N 1.38 -2.39 -0.09; V -2.69 -0.99 -1.15; V 2.20 1.83 -1.15; V 3.02 0.43 1.09; V -1.88 -2.40 1.09; V -0.23 0.40 3.38; V -0.26 3.29 -1.12; V -2.72 1.87 -1.12"}}}, "run_times": ["a perfect crystal, relaxed in r²SCAN in VASP, 3 runs (1 to 9 atoms): 64 to 2,169 s each on 32 vCPUs (AMD EPYC, Intel Xeon).", "a perfect crystal, relaxed in PBEsol in VASP, 2 runs (1 to 9 atoms): 40 to 711 s each on 32 vCPUs (AMD EPYC, Intel Xeon).", "a perfect crystal, relaxed in RPBE in VASP, 2 runs (1 to 9 atoms): 37 to 875 s each on 32 vCPUs (AMD EPYC, Intel Xeon).", "a perfect crystal, relaxed in r²SCAN+rVV10 in VASP, 2 runs (1 to 9 atoms): 111 to 1,196 s each on 32 vCPUs (AMD EPYC).", "a reference gas, relaxed in r²SCAN in VASP, with its vibrations, 4 runs (2 atoms): 197 to 355 s each on 16 vCPUs (AMD EPYC, Intel Xeon).", "a reference gas, relaxed in PBEsol in VASP, with its vibrations, 4 runs (2 atoms): 131 to 195 s each on 16 vCPUs (AMD EPYC, Intel Xeon).", "a reference gas, relaxed in RPBE in VASP, with its vibrations, 4 runs (2 atoms): 90 to 185 s each on 16 vCPUs (AMD EPYC).", "a reference gas, relaxed in r²SCAN+rVV10 in VASP, with its vibrations, 4 runs (2 atoms): 550 to 1,448 s each on 16 vCPUs (AMD EPYC).", "single points in r²SCAN and r²SCAN+rVV10 in VASP, with Bader charges by critic2, and r²SCAN's levels on the fine mesh, 8 runs (107 to 109 atoms): 3,720 to 10,897 s each on 32 vCPUs (AMD EPYC, Intel Xeon).", "a PBEsol single point in VASP, on the coarse mesh, 8 runs (107 to 109 atoms): 592 to 1,194 s each on 16 vCPUs (AMD EPYC, Intel Xeon).", "a RPBE single point in VASP, on the coarse mesh, 8 runs (107 to 109 atoms): 755 to 1,481 s each on 16 vCPUs (AMD EPYC, Intel Xeon).", "a search for forms and paths with the learned potential PET-MAD-S 1.6, which only proposes structures (109 atoms): 1,305 s on 8 vCPUs (AMD EPYC).", "a search for forms and paths with the learned potential PET-OMAD-S 1.0, which only proposes structures (109 atoms): 2,366 s on 8 vCPUs (AMD EPYC).", "the choice of the next runs, with any further paths from the learned potential PET-MAD-S 1.6, 4 runs: 2 to 3 s each on 4 vCPUs (AMD EPYC, Intel Xeon).", "a r²SCAN single point in VASP, to screen a proposed structure, 37 runs (107 to 109 atoms): 370 to 1,751 s each on 16 vCPUs (AMD EPYC, Intel Xeon).", "a r²SCAN relaxation in VASP, with the guest's force constants, 7 runs (108 to 109 atoms): 2,118 to 5,417 s each on 32 vCPUs (AMD EPYC).", "a r²SCAN search for a saddle in VASP, with the guest's force constants and a descent to its ends, 2 runs (109 atoms): 3,089 to 15,180 s each on 32 vCPUs (AMD EPYC).", "PBEsol single points in VASP, with and without spin, 4 runs (108 to 109 atoms): 1,616 to 2,065 s each on 16 vCPUs (AMD EPYC, Intel Xeon).", "a search for single sites' forms with the learned potential PET-MAD-S 1.6, which only proposes structures, 2 runs (107 atoms): 292 to 509 s each on 4 vCPUs (Intel Xeon).", "a search for single sites' forms with the learned potential PET-OMat-S 1.0, which only proposes structures, 2 runs (107 atoms): 285 to 390 s each on 4 vCPUs (Intel Xeon).", "a r²SCAN relaxation in VASP, 3 runs (107 atoms): 992 to 1,092 s each on 32 vCPUs (AMD EPYC).", "a search for the guest's forms at a vacancy with the learned potential PET-MAD-S 1.6, which only proposes structures, 4 runs (108 atoms): 286 to 604 s each on 8 vCPUs (AMD EPYC, Intel Xeon).", "a search for the guest's forms at a vacancy with the learned potential PET-OMAD-S 1.0, which only proposes structures, 2 runs (108 atoms): 539 to 689 s each on 8 vCPUs (AMD EPYC)."]}